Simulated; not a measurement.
{"series": "Ordered monolayers: R = phenyl; bare Al(111); 4.15 molecules per nm²", "what_changes": "the head", "about": "These values are gathered from the members' own records, and the series may have further members that aren't given here. A pair of members is compared in the methods that have both. The methods disagree on it if two put it in opposite orders, each by more than any stated margin, and it's otherwise too close to tell if one is within that margin. Signs are counted likewise. A percentage is null where the mean size is within the margin. Agreement between methods doesn't show that they're right.", "quantities": [{"quantity": "the energy of the equation, per molecule, in eV", "methods_and_checks": ["Plane-wave PAW DFT in VASP 6.6.1, at 0 K with no vibrations. rev-vdW-DF2 relaxed the structures, and r²SCAN+rVV10, optB88-vdW and BEEF-vdW are single points on those. This slab is thin: in single points with six more planes, three layers bound 0.05 to 0.14 eV (3 to 4%) more weakly, and their changes of work function were up to 0.1 eV (8%) more negative. These calculations missed our marks against measured monolayers, as their changes of work function are off by 69 to 87%, mostly too negative, and their energies are unchecked. A second, harder search of 55 random layers found a packing over 0.1 eV lower for 3 of them, by up to 0.3 eV (16%). It moved their changes of work function, which depend strongly on the packing, by about 0.14 eV (12%) on average, and by up to 1.6 eV."], "members": [{"member": "R–COOH → RCOO* + ½ H₂", "rev-vdW-DF2": -2.14, "r²SCAN+rVV10": -2.16, "optB88-vdW": -2.4, "BEEF-vdW": -1.96}, {"member": "R–C≡CH → RCC* + ½ H₂", "rev-vdW-DF2": -1.01, "r²SCAN+rVV10": -1.02, "optB88-vdW": -1.16, "BEEF-vdW": -0.7}, {"member": "R–NH₂ → RNH₂*", "note": "Not every molecule has a bond to the face, going by distances.", "rev-vdW-DF2": -0.9, "r²SCAN+rVV10": -0.91, "optB88-vdW": -1.05, "BEEF-vdW": -0.6}, {"member": "R–OH → RO* + ½ H₂", "rev-vdW-DF2": -1.38, "r²SCAN+rVV10": -1.31, "optB88-vdW": -1.62, "BEEF-vdW": -1.21}, {"member": "R–PO(OH)₂ → RPO₃* + H₂", "note": "The molecules have pulled 1 Al a cell out of the face, so they may go on to etch it.", "rev-vdW-DF2": -3.97, "r²SCAN+rVV10": -4.01, "optB88-vdW": -4.45, "BEEF-vdW": -3.66}, {"member": "R–PO(OH)₂ → RPO₃H* + ½ H₂", "rev-vdW-DF2": -2.8, "r²SCAN+rVV10": -2.83, "optB88-vdW": -3.11, "BEEF-vdW": -2.42}, {"member": "R–SH → RS* + ½ H₂", "rev-vdW-DF2": -1.4, "r²SCAN+rVV10": -1.37, "optB88-vdW": -1.55, "BEEF-vdW": -1.1}, {"member": "R–SO₃H → RSO₃* + ½ H₂", "rev-vdW-DF2": -2.24, "r²SCAN+rVV10": -2.28, "optB88-vdW": -2.54, "BEEF-vdW": -1.97}], "agreement": {"margin": 0.1, "all methods": {"on_each_member's_sign": {"agree": 8, "disagree": 0}, "on_each_pair's_order": {"agree": 25, "disagree": 0, "too_close_to_tell": 3}}, "r²SCAN+rVV10 against rev-vdW-DF2": {"on_each_member's_sign": {"agree": 8, "disagree": 0}, "on_each_pair's_order": {"agree": 26, "disagree": 0, "too_close_to_tell": 2}, "mean_difference": -0.00625, "mean_absolute_difference_as_percent_of_the_mean_size": 1.6, "mean_absolute_difference_in_changes_between_members_as_percent_of_their_mean_size": 3.5}, "optB88-vdW against rev-vdW-DF2": {"on_each_member's_sign": {"agree": 8, "disagree": 0}, "on_each_pair's_order": {"agree": 26, "disagree": 0, "too_close_to_tell": 2}, "mean_difference": -0.255, "mean_absolute_difference_as_percent_of_the_mean_size": 12.9, "mean_absolute_difference_in_changes_between_members_as_percent_of_their_mean_size": 10.6}, "BEEF-vdW against rev-vdW-DF2": {"on_each_member's_sign": {"agree": 8, "disagree": 0}, "on_each_pair's_order": {"agree": 25, "disagree": 0, "too_close_to_tell": 3}, "mean_difference": 0.278, "mean_absolute_difference_as_percent_of_the_mean_size": 14.0, "mean_absolute_difference_in_changes_between_members_as_percent_of_their_mean_size": 6.6}}}, {"quantity": "the change of work function, in eV", "methods_and_checks": ["Plane-wave PAW DFT in VASP 6.6.1, at 0 K with no vibrations. rev-vdW-DF2 relaxed the structures, and r²SCAN+rVV10, optB88-vdW and BEEF-vdW are single points on those. This slab is thin: in single points with six more planes, three layers bound 0.05 to 0.14 eV (3 to 4%) more weakly, and their changes of work function were up to 0.1 eV (8%) more negative. These calculations missed our marks against measured monolayers, as their changes of work function are off by 69 to 87%, mostly too negative, and their energies are unchecked. A second, harder search of 55 random layers found a packing over 0.1 eV lower for 3 of them, by up to 0.3 eV (16%). It moved their changes of work function, which depend strongly on the packing, by about 0.14 eV (12%) on average, and by up to 1.6 eV."], "members": [{"member": "R–COOH → RCOO* + ½ H₂", "rev-vdW-DF2": -1.55, "r²SCAN+rVV10": -1.74, "optB88-vdW": -1.49, "BEEF-vdW": -1.51}, {"member": "R–C≡CH → RCC* + ½ H₂", "rev-vdW-DF2": -0.82, "r²SCAN+rVV10": -0.94, "optB88-vdW": -0.78, "BEEF-vdW": -0.78}, {"member": "R–NH₂ → RNH₂*", "note": "Not every molecule has a bond to the face, going by distances.", "rev-vdW-DF2": -1.41, "r²SCAN+rVV10": -1.48, "optB88-vdW": -1.41, "BEEF-vdW": -1.4}, {"member": "R–OH → RO* + ½ H₂", "rev-vdW-DF2": -0.26, "r²SCAN+rVV10": -0.26, "optB88-vdW": -0.22, "BEEF-vdW": -0.16}, {"member": "R–PO(OH)₂ → RPO₃* + H₂", "note": "The molecules have pulled 1 Al a cell out of the face, so they may go on to etch it.", "rev-vdW-DF2": -1.46, "r²SCAN+rVV10": -1.56, "optB88-vdW": -1.42, "BEEF-vdW": -1.37}, {"member": "R–PO(OH)₂ → RPO₃H* + ½ H₂", "rev-vdW-DF2": -1.91, "r²SCAN+rVV10": -2.06, "optB88-vdW": -1.87, "BEEF-vdW": -1.84}, {"member": "R–SH → RS* + ½ H₂", "rev-vdW-DF2": -0.65, "r²SCAN+rVV10": -0.75, "optB88-vdW": -0.6, "BEEF-vdW": -0.59}, {"member": "R–SO₃H → RSO₃* + ½ H₂", "rev-vdW-DF2": -1.73, "r²SCAN+rVV10": -1.85, "optB88-vdW": -1.69, "BEEF-vdW": -1.64}], "agreement": {"margin": 0.3, "all methods": {"on_each_member's_sign": {"agree": 7, "disagree": 0, "too_close_to_tell": 1}, "on_each_pair's_order": {"agree": 20, "disagree": 0, "too_close_to_tell": 8}}, "r²SCAN+rVV10 against rev-vdW-DF2": {"on_each_member's_sign": {"agree": 7, "disagree": 0, "too_close_to_tell": 1}, "on_each_pair's_order": {"agree": 21, "disagree": 0, "too_close_to_tell": 7}, "mean_difference": -0.106, "mean_absolute_difference_as_percent_of_the_mean_size": 8.7, "mean_absolute_difference_in_changes_between_members_as_percent_of_their_mean_size": 9.4}, "optB88-vdW against rev-vdW-DF2": {"on_each_member's_sign": {"agree": 7, "disagree": 0, "too_close_to_tell": 1}, "on_each_pair's_order": {"agree": 20, "disagree": 0, "too_close_to_tell": 8}, "mean_difference": 0.0387, "mean_absolute_difference_as_percent_of_the_mean_size": 3.2, "mean_absolute_difference_in_changes_between_members_as_percent_of_their_mean_size": 2.4}, "BEEF-vdW against rev-vdW-DF2": {"on_each_member's_sign": {"agree": 7, "disagree": 0, "too_close_to_tell": 1}, "on_each_pair's_order": {"agree": 20, "disagree": 0, "too_close_to_tell": 8}, "mean_difference": 0.0625, "mean_absolute_difference_as_percent_of_the_mean_size": 5.1, "mean_absolute_difference_in_changes_between_members_as_percent_of_their_mean_size": 5.4}}}]}